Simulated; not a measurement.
{"property": "nucleation of a metal on a surface: a small cluster, flat against heaped", "metal": "Sn", "atoms": 4, "substrate": "monolayer MoS₂", "series": ["Sn clusters on monolayer MoS₂, by the number of atoms", "Clusters of 4 atoms on monolayer MoS₂, by the metal", "Clusters of 4 Sn atoms, by the substrate"], "slab": "It's one free-standing layer. Its cell has 48 atoms.", "method": "Plane-wave PAW DFT in our DFT code, with a dipole correction, a 2×2 k-mesh and 0.03 eV of Gaussian smearing, from which the energies are extrapolated to none. r²SCAN+rVV10 (cutoff 450 eV) chose the structures. PBEsol (420 eV) and rev-vdW-DF2 (420 eV) relaxed those again wherever they give a value, with no wider search. Each of these has its own lattice constant. HSE06+D3(BJ) (420 eV) gives single points on r²SCAN+rVV10's structures. r²SCAN+rVV10 in VASP (600 eV) gives single points on r²SCAN+rVV10's structures, for which two starts of the spins were tried. In our DFT code each final energy had a search for lower electronic states with collinear spins, which doesn't try every magnetic order. There is no spin–orbit, zero-point or thermal term, and no vibrations were calculated. The free atom is in each method's lowest state, which needn't be the real atom's.", "search": "The learned potentials PET-MAD-S v1.6.0 and PET-OMat-S v1.0.0 (with D3) and a third one relaxed 450 random, grown and altered starts, and any that split or came within 4.3 Å of its periodic image was dropped. r²SCAN+rVV10 at 450 eV on a 1×1 k-mesh shifted off Γ began to relax 15 of their low structures, and went on with 10, of which 4 had the full settings. A potential also chose some of the relaxations' steps, but every structure here ends on DFT's own forces (at most 0.06 eV/Å, or 0.08 in the other relaxed methods).", "definitions": "A cluster is heaped if an atom sits on top of others, or stands over 1.2 Å above one and clearly further from the slab, so an upright one counts. Any other is called flat, and can be tilted, puckered or even three-dimensional. Either may be a saddle. One under which a bond of the slab has parted counts apart, as reacted. Reactions, alloying and defects weren't searched for. But for their difference, the energies are of the lower of flat and heaped, and a positive binding is a gain.", "known_errors": "This method missed our own marks against measurements. In r²SCAN+rVV10, dimers' binding on metals had a median error of 47% (0.09 eV; always guessing the measured median gives 34%), too strong in 6 of 14, with the right sign in 10 of 11 changes over 0.1 eV. Lone atoms' binding, nearly all on metals, had a median error of 26% (0.53 eV; always guessing the measured median gives 15%), too strong in 21 of 26, with the right sign in 48 of 62 changes over 0.1 eV. Whether the flat cluster of six is the lower gave the observed wetting in 50 of 59 pairs, and wrongly said 'wets' in 9 and 'does not wet' in 0, while guessing that metals alone are wetted gets 50. No nitride, silica or passivated face was among these. A search of twice the effort from another seed, on 25 random pairs of this sort, ended over 0.1 eV lower for 8 of 129 structures and as much higher for 1 (by at most 1.2 eV, or 11% of that one's binding against free atoms). It found 6 forms that the first hadn't, and missed 3. With a denser mesh (and a metal one layer thicker) or a wider sheet, the binding per atom of 12 clusters of four against free atoms moved by at most 0.09 eV (2%). Heaped less flat moved by at most 0.11 eV (10% of its mean size), but for one case whose new search missed the lowest heap, by 2.0 eV.", "doubts": ["Some of these results are doubtful; see the notes after them."], "energies_eV": {"binding per atom, against lone adatoms": {"r²SCAN+rVV10": 1.33, "PBEsol": 1.47, "rev-vdW-DF2": 1.33, "HSE06+D3(BJ)": 1.31}, "binding of the last atom, against a lone adatom": {"r²SCAN+rVV10": 1.96, "PBEsol": 2.04, "rev-vdW-DF2": 1.94}, "binding per atom, against free atoms": {"r²SCAN+rVV10": 2.52, "PBEsol": 2.66, "rev-vdW-DF2": 2.54, "HSE06+D3(BJ)": 2.67, "r²SCAN+rVV10 in VASP": 2.49}, "binding against two clusters, of 2 and 2 atoms": {"r²SCAN+rVV10": 2.24, "PBEsol": 2.16, "rev-vdW-DF2": 2.0, "HSE06+D3(BJ)": 2.04}}, "agreement_on_the_sign": {"binding per atom, against lone adatoms": "all 4 methods agree"}, "forms_not_found": {"heaped": "Of the heaped structures that r²SCAN+rVV10 followed, 6 became flat."}, "structures_in_r²SCAN+rVV10": {"surface_cell_ang": [[12.69, 0.0], [6.34, 10.99]], "flat": {"shape": "planar", "raised_atoms": 0, "distances_between_neighbours_ang": [2.82, 2.82, 2.89, 2.89, 3.0], "each_atom's_nearest_in_the_slab_ang": ["S 3.08", "S 2.77", "S 3.08", "S 3.64"], "heights_over_the_clean_slab's_highest_atom_but_H_ang": [3.04, 2.77, 3.04, 3.54], "largest_move_of_a_slab_atom_but_H_ang": 0.02, "bader_charge_e": 0.37, "atoms'_Hirshfeld_moments_muB": [0.0, 0.0, 0.0, 0.0], "moment_of_the_cell_muB": 0.0, "highest_filled_and_lowest_empty_level_on_the_mesh_from_the_vacuum_eV": [-4.83, -4.19], "binding_within_the_cluster_lifted_off_and_frozen_eV": 9.08, "binding_of_that_frozen_cluster_to_the_slab_eV": 1.0, "distance_to_its_periodic_image_ang": 8.9, "atoms_from_its_middle_ang": ["Sn -0.78 1.28 -0.06", "Sn 2.10 1.22 -0.33", "Sn 0.73 -1.31 -0.06", "Sn -2.05 -1.19 0.44"], "nearest_slab_atoms_ang": ["S 1.94 1.12 -3.09", "S -1.23 1.14 -3.10", "S 0.37 -1.63 -3.10"]}}, "states_in_HSE06+D3(BJ)": {"flat": {"moment_of_the_cell_muB": 0.0, "highest_filled_and_lowest_empty_level_on_the_mesh_from_the_vacuum_eV": [-4.87, -4.04]}, "clean slab": {"band_edges_from_the_vacuum_on_a_3x3_mesh_through_Gamma_eV": [-6.38, -4.23]}}, "lone_adatom": {"binding_against_the_free_atom_eV": {"r²SCAN+rVV10": 1.19, "PBEsol": 1.2, "rev-vdW-DF2": 1.21, "HSE06+D3(BJ)": 1.36}, "in_r²SCAN+rVV10": {"each_atom's_nearest_in_the_slab_ang": ["S 2.52"], "heights_over_the_clean_slab's_highest_atom_but_H_ang": [2.5], "largest_move_of_a_slab_atom_but_H_ang": 0.03, "bader_charge_e": 0.36, "atoms'_Hirshfeld_moments_muB": [1.3], "moment_of_the_cell_muB": 2.0, "highest_filled_and_lowest_empty_level_on_the_mesh_from_the_vacuum_eV": [-4.71, -3.98]}}, "free_atom's_unpaired_electrons": {"r²SCAN+rVV10": 2.0, "PBEsol": 2.0, "rev-vdW-DF2": 2.0, "HSE06+D3(BJ)": 2.0, "r²SCAN+rVV10 in VASP": 2.0}, "clean_slab_in_r²SCAN+rVV10": {"band_edges_from_the_vacuum_on_a_3x3_mesh_through_Gamma_eV": [-6.16, -4.39]}, "other_runs": "Those of the lone adatom, the clean slab and the other references are in this pair's record of two atoms, and each smaller cluster's in its own.", "notes_on_the_results": {"doubts": ["The program questioned the state or energy of the free atom in PBEsol (fractionally_occupied_shell) and the free atom in rev-vdW-DF2 (fractionally_occupied_shell)."]}, "run_times": ["relaxations with a learned potential, and not DFT, 5 runs (52 atoms): 1 to 12 s each on one shared H100.", "search for a cluster's structures on the learned potential PET-MAD-S v1.6.0 (52 atoms): 161 s on 8 vCPUs (AMD EPYC).", "search for a cluster's structures on the learned potential PET-OMat-S v1.0.0 (52 atoms): 180 s on 8 vCPUs (AMD EPYC).", "r²SCAN+rVV10 points of a first look at a cluster, in our DFT code, 5 runs (52 atoms): 98 to 227 s each on 8 vCPUs (AMD EPYC 9755).", "r²SCAN+rVV10 points of a first look at a cluster (first steps chosen on PET-MAD-S v1.6.0, corrected to them), in our DFT code, 4 runs (52 atoms): 103 to 245 s each on 8 vCPUs (AMD EPYC 9755).", "r²SCAN+rVV10 points of a first look at a cluster (first steps chosen on PET-OMat-S v1.0.0, corrected to them), in our DFT code, 6 runs (52 atoms): 108 to 494 s each on 8 vCPUs (AMD EPYC 9755, Intel Xeon).", "r²SCAN+rVV10 points that relax a cluster (first steps chosen on PET-OMat-S v1.0.0, corrected to them), in our DFT code, 6 runs (52 atoms): 62 to 1,112 s each on 8 vCPUs (AMD EPYC 9755, Intel Xeon).", "r²SCAN+rVV10 points that relax a cluster (first steps chosen on PET-MAD-S v1.6.0, corrected to them), in our DFT code, 3 runs (52 atoms): 53 to 197 s each on 8 vCPUs (AMD EPYC 9755).", "r²SCAN+rVV10 points that relax a cluster, with the search for lower states (first steps chosen on PET-OMat-S v1.0.0, corrected to them), in our DFT code (52 atoms): 259 s on 16 vCPUs (AMD EPYC).", "r²SCAN+rVV10 points that relax a cluster, with the search for lower states (first steps chosen on PET-MAD-S v1.6.0, corrected to them), in our DFT code, 2 runs (52 atoms): 255 to 1,345 s each on 16 vCPUs (AMD EPYC, AMD EPYC 9755).", "r²SCAN+rVV10 points that relax a cluster, in our DFT code (52 atoms): 412 s on 8 vCPUs (Intel Xeon).", "r²SCAN+rVV10 points that relax a cluster, with the search for lower states, in our DFT code, 2 runs (52 atoms): 220 to 671 s each on 16 vCPUs (AMD EPYC, Intel Xeon).", "PBEsol points that relax a cluster, with the search for lower states (first steps chosen on PET-OMat-S v1.0.0, corrected to them), in our DFT code (52 atoms): 113 s on 16 vCPUs (Intel Xeon 6975P-C).", "rev-vdW-DF2 points that relax a cluster, with the search for lower states (first steps chosen on PET-OMat-S v1.0.0, corrected to them), in our DFT code (52 atoms): 160 s on 16 vCPUs (Intel Xeon).", "HSE06+D3(BJ) single point of a cluster on its slab, with the search for lower states, in our DFT code (52 atoms): 1,182 s on 32 vCPUs (AMD EPYC 9755).", "r²SCAN+rVV10 single points of a cluster lifted off its slab, with the search for lower states, in our DFT code (4 atoms): 62 s on 8 vCPUs (Intel Xeon)."]}